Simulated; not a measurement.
{"series": "Thermal ALD on TiSi(210) with SiH3Cl", "what_changes": "the metal's precursor", "about": "These values are gathered from the members' own records, and the series may have further members that aren't given here. A pair of members is compared in the methods that have both. The methods disagree on it if two put it in opposite orders, each by more than any stated margin, and it's otherwise too close to tell if one is within that margin. Signs are counted likewise. A percentage is null where the mean size is within the margin. Agreement between methods doesn't show that they're right.", "quantities": [{"quantity": "the lowest temperature at which the precursor by itself goes on depositing its metal, or a carbide, nitride, oxide or phosphide of it, in K", "methods_and_checks": ["Our own mean-field simulations of thermal ALD on one face of the film, every 25 °C from 50 to 650 °C, with rate constants from plane-wave DFT: rev-vdW-DF2's structures and vibrations, and each functional's single points. Doses are 10 Pa of the precursor for 2 s and 100 Pa of each co-reactant for 10 s. optB88-vdW is close kin to rev-vdW-DF2, and RPBE has no dispersion, which can give a molecule a false barrier to landing. The model has only the film's own surface and buries free carbon only where a quantity says so, so it can miss the decomposition that ends a real window. It assumes that by-products never return, so that an uphill cycle can run, that a dose of Si or B limits itself, and that just one layer of a compound film can react in a cycle, and mixes freely. It also assumes that H and a co-reactant's own species don't crowd the precursor's, though in DFT's layers they do. Many windows rest on that, so a note gives rev-vdW-DF2's value with shared crowding where it differs. Each cycle has its own list of steps, whose choice can change a carbon-bearing precursor's growth hundreds of times, and decide whether there is any. A full layer can jam, since a step's products need their whole size in it, which can give a false lack of growth. Growth can be very sensitive to those sizes: making one residue 7% smaller cut one cycle's a hundredfold, and giving fragments that differ only in H their own sizes, in place of one, moved some onsets by over 200 K, in several functionals alike. Growth counts as the film's where it's near its composition, the precursor doesn't go on depositing with its residues, and no one foreign solid stays favoured, with over one atom a nm² of its foreign elements on the face, through all the doses (in unlimited growth, the precursor's) of the last cycle, or of most of the last ones where they swing. One usually is after some dose, so a real film may be impure. Growth doesn't count as self-limited where a longer dose of the precursor, or of a co-reactant with Al or Zn, was found to raise the deposit steeply, to several layers. All four functionals put every checked deposition from a halide, a carbonyl or RuO4 too far uphill, by about half of its enthalpy's mean size, so a lack of growth, or etching, may be false even where they agree. This model missed our pass mark against published processes (70% of each outcome right, and temperatures within 50 K, better than guessing their median and 75% in order). So did an earlier version, whose cases guided its changes. It ran at its own doses, on flat faces, and is fitted to no case, but wasn't built blind to any. Growth counted, self-limited or not, at any temperature that the paper tried, unless one foreign solid stayed favoured. The figures are rev-vdW-DF2's. Its new cases are too few for a pass. Of 6 processes that grew the metal, it grew it in 3, but all of those are just old cases with one more dose. In 6 that grew an oxide or a nitride, it grew no metal, but nothing else either. For 7 precursors, its temperatures of decomposition were a mean 219 K from the published ones (42% of the absolute temperature; +162 K with its sign), or 120 K (23%; +40 K) if their carbon can become graphite, against 85 K for guessing their median. Many of the published ones are only upper bounds, and one is disputed. On the old cases, which are no test of the changes, it grew the metal in 19 of the 24 that did (RPBE in 4, and rev-vdW-DF2 in 2 if every adsorbate crowds every other), and wrongly in 3 of the 11 that didn't. It was off by 78 K (16%; +58 K) in 18 lowest reported temperatures of growth, against 47 K for guessing, and by 267 K (50%; +255 K) in 8 of decomposition, or 126 K (24%; +37 K) with graphite, against 86 K. Temperatures outside 50 to 650 °C count as those ends, and without graphite 9 of the 15 precursors didn't decompose below 650 °C. Most of the processes that grew the metal burn the ligands of Ru, Rh or Ir, and none confirms the model's growth from a chloride, or of a silicide or an aluminide. The model also missed our pass mark on published processes for Co, Cu, Ni, Pt, W and four nitrides, with no silicide or aluminide among them. They were listed beforehand, but the model was then changed after runs on closely related cycles, and a few weren't calculated. In rev-vdW-DF2 it grew the metal in 13 of 15 that did (7 if every adsorbate crowds every other, and 4 in RPBE), though two of those were only a Cu precursor's own decomposition. The count stayed at 13 until more of nitrogen's steps were added, which made it 14, but that came after these results had been seen, so the gain is no test. It grew the metal in just 2 of 12 more that had been set aside as poorer tests. It grew a conducting nitride in 2 of 10 that did, and only from 450 °C. Of 28 that gave an oxide, another nitride or nothing, it wrongly grew the conductor in 11 (4 with that crowding), and nothing in 14. With O₂ or O₃ as the only co-reactant, all 12 processes of Co, Cu, Ni and W really gave oxides, but it gave the metal in 7. It was off by a mean 122 K (23% of the absolute temperature; +89 K with its sign) in 11 lowest reported temperatures of growth, most of all on the nitrides, against 79 K for guessing their median. In 11 temperatures of decomposition, many only bounds and none on Cu or Ni, it was off by 264 K (51%; +264 K), or 135 K (26%; +84 K) with graphite, against 66 K. Those figures count as 650 °C the 2 that didn't grow below that, and the 7 that didn't decompose (1 with graphite)."], "members": [{"member": "Ti(C6H6)2", "note": "No temperature can be given in rev-vdW-DF2, r²SCAN+rVV10, optB88-vdW and RPBE. The precursor's carbon has no sink in the model's main runs, so any that stays shuts the face, and limits the growth by assumption. A lack of deposition by the precursor alone, or a window's upper end, is therefore no sign that it's stable. In the other limit, if its carbon can also become graphite with no barrier, which may be too easy, the precursor alone first goes on depositing at 425 °C in rev-vdW-DF2. Only bare C atoms and chains become graphite, so any other fragments can jam the face, and delay that by over 100 K."}, {"member": "Ti(CH3)2Cp2", "note": "No temperature can be given in rev-vdW-DF2, r²SCAN+rVV10 and RPBE. With shared crowding, 723 K. Any metal from the precursor by itself grows at this compound face's rates, though it would soon cover the face, so such growth may be false. The precursor's carbon has no sink in the model's main runs, so any that stays shuts the face, and limits the growth by assumption. A lack of deposition by the precursor alone, or a window's upper end, is therefore no sign that it's stable. In the other limit, if its carbon can also become graphite with no barrier, which may be too easy, the precursor alone first goes on depositing at 325 °C in rev-vdW-DF2. Only bare C atoms and chains become graphite, so any other fragments can jam the face, and delay that by over 100 K.", "optB88-vdW": 873.0}, {"member": "Ti(N(CH3)2)3Cp", "note": "No temperature can be given in rev-vdW-DF2, r²SCAN+rVV10, optB88-vdW and RPBE. The precursor's carbon has no sink in the model's main runs, so any that stays shuts the face, and limits the growth by assumption. A lack of deposition by the precursor alone, or a window's upper end, is therefore no sign that it's stable. In the other limit, if its carbon can also become graphite with no barrier, which may be too easy, the precursor alone first goes on depositing at 400 °C in rev-vdW-DF2. Only bare C atoms and chains become graphite, so any other fragments can jam the face, and delay that by over 100 K."}, {"member": "Ti(N(CH3)2)4", "note": "No temperature can be given in RPBE. With shared crowding, 498 K. Any metal from the precursor by itself grows at this compound face's rates, though it would soon cover the face, so such growth may be false. The precursor's carbon has no sink in the model's main runs, so any that stays shuts the face, and limits the growth by assumption. A lack of deposition by the precursor alone, or a window's upper end, is therefore no sign that it's stable. In the other limit, if its carbon can also become graphite with no barrier, which may be too easy, the precursor alone first goes on depositing at 200 °C in rev-vdW-DF2. Only bare C atoms and chains become graphite, so any other fragments can jam the face, and delay that by over 100 K.", "rev-vdW-DF2": 548.0, "r²SCAN+rVV10": 598.0, "optB88-vdW": 548.0}, {"member": "TiBr4", "note": "None up to 923 K in rev-vdW-DF2, r²SCAN+rVV10, optB88-vdW and RPBE."}, {"member": "TiCl4", "note": "None up to 923 K in rev-vdW-DF2, r²SCAN+rVV10, optB88-vdW and RPBE."}, {"member": "TiCpCl3", "note": "No temperature can be given in rev-vdW-DF2, r²SCAN+rVV10, optB88-vdW and RPBE. With shared crowding, 848 K. The precursor's carbon has no sink in the model's main runs, so any that stays shuts the face, and limits the growth by assumption. A lack of deposition by the precursor alone, or a window's upper end, is therefore no sign that it's stable. In the other limit, if its carbon can also become graphite with no barrier, which may be too easy, the precursor alone first goes on depositing at 350 °C in rev-vdW-DF2. Only bare C atoms and chains become graphite, so any other fragments can jam the face, and delay that by over 100 K."}, {"member": "TiI4", "note": "None up to 923 K in rev-vdW-DF2, r²SCAN+rVV10, optB88-vdW and RPBE."}]}, {"quantity": "the lowest temperature at which one dose of the precursor by itself leaves a C atom a nm² in broken ligands, in K", "methods_and_checks": ["Our own mean-field simulations of thermal ALD on one face of the film, every 25 °C from 50 to 650 °C, with rate constants from plane-wave DFT: rev-vdW-DF2's structures and vibrations, and each functional's single points. Doses are 10 Pa of the precursor for 2 s and 100 Pa of each co-reactant for 10 s. optB88-vdW is close kin to rev-vdW-DF2, and RPBE has no dispersion, which can give a molecule a false barrier to landing. The model has only the film's own surface and buries free carbon only where a quantity says so, so it can miss the decomposition that ends a real window. It assumes that by-products never return, so that an uphill cycle can run, that a dose of Si or B limits itself, and that just one layer of a compound film can react in a cycle, and mixes freely. It also assumes that H and a co-reactant's own species don't crowd the precursor's, though in DFT's layers they do. Many windows rest on that, so a note gives rev-vdW-DF2's value with shared crowding where it differs. Each cycle has its own list of steps, whose choice can change a carbon-bearing precursor's growth hundreds of times, and decide whether there is any. A full layer can jam, since a step's products need their whole size in it, which can give a false lack of growth. Growth can be very sensitive to those sizes: making one residue 7% smaller cut one cycle's a hundredfold, and giving fragments that differ only in H their own sizes, in place of one, moved some onsets by over 200 K, in several functionals alike. Growth counts as the film's where it's near its composition, the precursor doesn't go on depositing with its residues, and no one foreign solid stays favoured, with over one atom a nm² of its foreign elements on the face, through all the doses (in unlimited growth, the precursor's) of the last cycle, or of most of the last ones where they swing. One usually is after some dose, so a real film may be impure. Growth doesn't count as self-limited where a longer dose of the precursor, or of a co-reactant with Al or Zn, was found to raise the deposit steeply, to several layers. All four functionals put every checked deposition from a halide, a carbonyl or RuO4 too far uphill, by about half of its enthalpy's mean size, so a lack of growth, or etching, may be false even where they agree. This model missed our pass mark against published processes (70% of each outcome right, and temperatures within 50 K, better than guessing their median and 75% in order). So did an earlier version, whose cases guided its changes. It ran at its own doses, on flat faces, and is fitted to no case, but wasn't built blind to any. Growth counted, self-limited or not, at any temperature that the paper tried, unless one foreign solid stayed favoured. The figures are rev-vdW-DF2's. Its new cases are too few for a pass. Of 6 processes that grew the metal, it grew it in 3, but all of those are just old cases with one more dose. In 6 that grew an oxide or a nitride, it grew no metal, but nothing else either. For 7 precursors, its temperatures of decomposition were a mean 219 K from the published ones (42% of the absolute temperature; +162 K with its sign), or 120 K (23%; +40 K) if their carbon can become graphite, against 85 K for guessing their median. Many of the published ones are only upper bounds, and one is disputed. On the old cases, which are no test of the changes, it grew the metal in 19 of the 24 that did (RPBE in 4, and rev-vdW-DF2 in 2 if every adsorbate crowds every other), and wrongly in 3 of the 11 that didn't. It was off by 78 K (16%; +58 K) in 18 lowest reported temperatures of growth, against 47 K for guessing, and by 267 K (50%; +255 K) in 8 of decomposition, or 126 K (24%; +37 K) with graphite, against 86 K. Temperatures outside 50 to 650 °C count as those ends, and without graphite 9 of the 15 precursors didn't decompose below 650 °C. Most of the processes that grew the metal burn the ligands of Ru, Rh or Ir, and none confirms the model's growth from a chloride, or of a silicide or an aluminide. The model also missed our pass mark on published processes for Co, Cu, Ni, Pt, W and four nitrides, with no silicide or aluminide among them. They were listed beforehand, but the model was then changed after runs on closely related cycles, and a few weren't calculated. In rev-vdW-DF2 it grew the metal in 13 of 15 that did (7 if every adsorbate crowds every other, and 4 in RPBE), though two of those were only a Cu precursor's own decomposition. The count stayed at 13 until more of nitrogen's steps were added, which made it 14, but that came after these results had been seen, so the gain is no test. It grew the metal in just 2 of 12 more that had been set aside as poorer tests. It grew a conducting nitride in 2 of 10 that did, and only from 450 °C. Of 28 that gave an oxide, another nitride or nothing, it wrongly grew the conductor in 11 (4 with that crowding), and nothing in 14. With O₂ or O₃ as the only co-reactant, all 12 processes of Co, Cu, Ni and W really gave oxides, but it gave the metal in 7. It was off by a mean 122 K (23% of the absolute temperature; +89 K with its sign) in 11 lowest reported temperatures of growth, most of all on the nitrides, against 79 K for guessing their median. In 11 temperatures of decomposition, many only bounds and none on Cu or Ni, it was off by 264 K (51%; +264 K), or 135 K (26%; +84 K) with graphite, against 66 K. Those figures count as 650 °C the 2 that didn't grow below that, and the 7 that didn't decompose (1 with graphite)."], "members": [{"member": "Ti(C6H6)2", "note": "None up to 923 K in RPBE. Perhaps lower in rev-vdW-DF2, r²SCAN+rVV10 and optB88-vdW. The precursor's carbon has no sink in the model's main runs, so any that stays shuts the face, and limits the growth by assumption. A lack of deposition by the precursor alone, or a window's upper end, is therefore no sign that it's stable. In the other limit, if its carbon can also become graphite with no barrier, which may be too easy, the precursor alone first goes on depositing at 425 °C in rev-vdW-DF2. Only bare C atoms and chains become graphite, so any other fragments can jam the face, and delay that by over 100 K.", "rev-vdW-DF2": 323.0, "r²SCAN+rVV10": 323.0, "optB88-vdW": 323.0}, {"member": "Ti(CH3)2Cp2", "note": "None up to 923 K in RPBE. Perhaps lower in rev-vdW-DF2. With shared crowding, 373 K. Any metal from the precursor by itself grows at this compound face's rates, though it would soon cover the face, so such growth may be false. The precursor's carbon has no sink in the model's main runs, so any that stays shuts the face, and limits the growth by assumption. A lack of deposition by the precursor alone, or a window's upper end, is therefore no sign that it's stable. In the other limit, if its carbon can also become graphite with no barrier, which may be too easy, the precursor alone first goes on depositing at 325 °C in rev-vdW-DF2. Only bare C atoms and chains become graphite, so any other fragments can jam the face, and delay that by over 100 K.", "rev-vdW-DF2": 323.0, "r²SCAN+rVV10": 373.0, "optB88-vdW": 348.0}, {"member": "Ti(N(CH3)2)3Cp", "note": "None up to 923 K in RPBE. Perhaps lower in rev-vdW-DF2, r²SCAN+rVV10 and optB88-vdW. The precursor's carbon has no sink in the model's main runs, so any that stays shuts the face, and limits the growth by assumption. A lack of deposition by the precursor alone, or a window's upper end, is therefore no sign that it's stable. In the other limit, if its carbon can also become graphite with no barrier, which may be too easy, the precursor alone first goes on depositing at 400 °C in rev-vdW-DF2. Only bare C atoms and chains become graphite, so any other fragments can jam the face, and delay that by over 100 K.", "rev-vdW-DF2": 323.0, "r²SCAN+rVV10": 323.0, "optB88-vdW": 323.0}, {"member": "Ti(N(CH3)2)4", "note": "None up to 923 K in RPBE. Perhaps lower in rev-vdW-DF2 and optB88-vdW. With shared crowding, 398 K. Any metal from the precursor by itself grows at this compound face's rates, though it would soon cover the face, so such growth may be false. The precursor's carbon has no sink in the model's main runs, so any that stays shuts the face, and limits the growth by assumption. A lack of deposition by the precursor alone, or a window's upper end, is therefore no sign that it's stable. In the other limit, if its carbon can also become graphite with no barrier, which may be too easy, the precursor alone first goes on depositing at 200 °C in rev-vdW-DF2. Only bare C atoms and chains become graphite, so any other fragments can jam the face, and delay that by over 100 K.", "rev-vdW-DF2": 323.0, "r²SCAN+rVV10": 398.0, "optB88-vdW": 323.0}, {"member": "TiCpCl3", "note": "With shared crowding, 448 K. The precursor's carbon has no sink in the model's main runs, so any that stays shuts the face, and limits the growth by assumption. A lack of deposition by the precursor alone, or a window's upper end, is therefore no sign that it's stable. In the other limit, if its carbon can also become graphite with no barrier, which may be too easy, the precursor alone first goes on depositing at 350 °C in rev-vdW-DF2. Only bare C atoms and chains become graphite, so any other fragments can jam the face, and delay that by over 100 K.", "rev-vdW-DF2": 473.0, "r²SCAN+rVV10": 448.0, "optB88-vdW": 473.0, "RPBE": 748.0}], "agreement": {"margin": 25.0, "all methods but RPBE": {"on_each_member's_sign": {"agree": 5, "disagree": 0}, "on_each_pair's_order": {"agree": 4, "disagree": 0, "too_close_to_tell": 6}}, "all methods": {"on_each_member's_sign": {"agree": 5, "disagree": 0}, "on_each_pair's_order": {"agree": 4, "disagree": 0, "too_close_to_tell": 6}}, "r²SCAN+rVV10 against rev-vdW-DF2": {"on_each_member's_sign": {"agree": 5, "disagree": 0}, "on_each_pair's_order": {"agree": 4, "disagree": 0, "too_close_to_tell": 6}, "mean_difference": 20.0, "mean_absolute_difference_as_percent_of_the_mean_size": 8.5, "mean_absolute_difference_in_changes_between_members_as_percent_of_their_mean_size": 83.3}, "optB88-vdW against rev-vdW-DF2": {"on_each_member's_sign": {"agree": 5, "disagree": 0}, "on_each_pair's_order": {"agree": 4, "disagree": 0, "too_close_to_tell": 6}, "mean_difference": 5.0, "mean_absolute_difference_as_percent_of_the_mean_size": 1.4, "mean_absolute_difference_in_changes_between_members_as_percent_of_their_mean_size": 16.7}}}, {"quantity": "the lowest temperature at which the precursor by itself goes on depositing if its carbon can also become graphite with no barrier, in K", "methods_and_checks": ["Our own mean-field simulations of thermal ALD on one face of the film, every 25 °C from 50 to 650 °C, with rate constants from plane-wave DFT: rev-vdW-DF2's structures and vibrations, and each functional's single points. Doses are 10 Pa of the precursor for 2 s and 100 Pa of each co-reactant for 10 s. optB88-vdW is close kin to rev-vdW-DF2, and RPBE has no dispersion, which can give a molecule a false barrier to landing. The model has only the film's own surface and buries free carbon only where a quantity says so, so it can miss the decomposition that ends a real window. It assumes that by-products never return, so that an uphill cycle can run, that a dose of Si or B limits itself, and that just one layer of a compound film can react in a cycle, and mixes freely. It also assumes that H and a co-reactant's own species don't crowd the precursor's, though in DFT's layers they do. Many windows rest on that, so a note gives rev-vdW-DF2's value with shared crowding where it differs. Each cycle has its own list of steps, whose choice can change a carbon-bearing precursor's growth hundreds of times, and decide whether there is any. A full layer can jam, since a step's products need their whole size in it, which can give a false lack of growth. Growth can be very sensitive to those sizes: making one residue 7% smaller cut one cycle's a hundredfold, and giving fragments that differ only in H their own sizes, in place of one, moved some onsets by over 200 K, in several functionals alike. Growth counts as the film's where it's near its composition, the precursor doesn't go on depositing with its residues, and no one foreign solid stays favoured, with over one atom a nm² of its foreign elements on the face, through all the doses (in unlimited growth, the precursor's) of the last cycle, or of most of the last ones where they swing. One usually is after some dose, so a real film may be impure. Growth doesn't count as self-limited where a longer dose of the precursor, or of a co-reactant with Al or Zn, was found to raise the deposit steeply, to several layers. All four functionals put every checked deposition from a halide, a carbonyl or RuO4 too far uphill, by about half of its enthalpy's mean size, so a lack of growth, or etching, may be false even where they agree. This model missed our pass mark against published processes (70% of each outcome right, and temperatures within 50 K, better than guessing their median and 75% in order). So did an earlier version, whose cases guided its changes. It ran at its own doses, on flat faces, and is fitted to no case, but wasn't built blind to any. Growth counted, self-limited or not, at any temperature that the paper tried, unless one foreign solid stayed favoured. The figures are rev-vdW-DF2's. Its new cases are too few for a pass. Of 6 processes that grew the metal, it grew it in 3, but all of those are just old cases with one more dose. In 6 that grew an oxide or a nitride, it grew no metal, but nothing else either. For 7 precursors, its temperatures of decomposition were a mean 219 K from the published ones (42% of the absolute temperature; +162 K with its sign), or 120 K (23%; +40 K) if their carbon can become graphite, against 85 K for guessing their median. Many of the published ones are only upper bounds, and one is disputed. On the old cases, which are no test of the changes, it grew the metal in 19 of the 24 that did (RPBE in 4, and rev-vdW-DF2 in 2 if every adsorbate crowds every other), and wrongly in 3 of the 11 that didn't. It was off by 78 K (16%; +58 K) in 18 lowest reported temperatures of growth, against 47 K for guessing, and by 267 K (50%; +255 K) in 8 of decomposition, or 126 K (24%; +37 K) with graphite, against 86 K. Temperatures outside 50 to 650 °C count as those ends, and without graphite 9 of the 15 precursors didn't decompose below 650 °C. Most of the processes that grew the metal burn the ligands of Ru, Rh or Ir, and none confirms the model's growth from a chloride, or of a silicide or an aluminide. The model also missed our pass mark on published processes for Co, Cu, Ni, Pt, W and four nitrides, with no silicide or aluminide among them. They were listed beforehand, but the model was then changed after runs on closely related cycles, and a few weren't calculated. In rev-vdW-DF2 it grew the metal in 13 of 15 that did (7 if every adsorbate crowds every other, and 4 in RPBE), though two of those were only a Cu precursor's own decomposition. The count stayed at 13 until more of nitrogen's steps were added, which made it 14, but that came after these results had been seen, so the gain is no test. It grew the metal in just 2 of 12 more that had been set aside as poorer tests. It grew a conducting nitride in 2 of 10 that did, and only from 450 °C. Of 28 that gave an oxide, another nitride or nothing, it wrongly grew the conductor in 11 (4 with that crowding), and nothing in 14. With O₂ or O₃ as the only co-reactant, all 12 processes of Co, Cu, Ni and W really gave oxides, but it gave the metal in 7. It was off by a mean 122 K (23% of the absolute temperature; +89 K with its sign) in 11 lowest reported temperatures of growth, most of all on the nitrides, against 79 K for guessing their median. In 11 temperatures of decomposition, many only bounds and none on Cu or Ni, it was off by 264 K (51%; +264 K), or 135 K (26%; +84 K) with graphite, against 66 K. Those figures count as 650 °C the 2 that didn't grow below that, and the 7 that didn't decompose (1 with graphite)."], "members": [{"member": "Ti(C6H6)2", "note": "No temperature can be given in RPBE. The precursor's carbon has no sink in the model's main runs, so any that stays shuts the face, and limits the growth by assumption. A lack of deposition by the precursor alone, or a window's upper end, is therefore no sign that it's stable. In the other limit, if its carbon can also become graphite with no barrier, which may be too easy, the precursor alone first goes on depositing at 425 °C in rev-vdW-DF2. Only bare C atoms and chains become graphite, so any other fragments can jam the face, and delay that by over 100 K.", "rev-vdW-DF2": 698.0, "r²SCAN+rVV10": 698.0, "optB88-vdW": 648.0}, {"member": "Ti(CH3)2Cp2", "note": "No temperature can be given in RPBE. Any metal from the precursor by itself grows at this compound face's rates, though it would soon cover the face, so such growth may be false. The precursor's carbon has no sink in the model's main runs, so any that stays shuts the face, and limits the growth by assumption. A lack of deposition by the precursor alone, or a window's upper end, is therefore no sign that it's stable. In the other limit, if its carbon can also become graphite with no barrier, which may be too easy, the precursor alone first goes on depositing at 325 °C in rev-vdW-DF2. Only bare C atoms and chains become graphite, so any other fragments can jam the face, and delay that by over 100 K.", "rev-vdW-DF2": 598.0, "r²SCAN+rVV10": 623.0, "optB88-vdW": 598.0}, {"member": "Ti(N(CH3)2)3Cp", "note": "No temperature can be given in RPBE. With shared crowding, 648 K. The precursor's carbon has no sink in the model's main runs, so any that stays shuts the face, and limits the growth by assumption. A lack of deposition by the precursor alone, or a window's upper end, is therefore no sign that it's stable. In the other limit, if its carbon can also become graphite with no barrier, which may be too easy, the precursor alone first goes on depositing at 400 °C in rev-vdW-DF2. Only bare C atoms and chains become graphite, so any other fragments can jam the face, and delay that by over 100 K.", "rev-vdW-DF2": 673.0, "r²SCAN+rVV10": 873.0, "optB88-vdW": 548.0}, {"member": "Ti(N(CH3)2)4", "note": "No temperature can be given in RPBE. With shared crowding, 498 K. Any metal from the precursor by itself grows at this compound face's rates, though it would soon cover the face, so such growth may be false. The precursor's carbon has no sink in the model's main runs, so any that stays shuts the face, and limits the growth by assumption. A lack of deposition by the precursor alone, or a window's upper end, is therefore no sign that it's stable. In the other limit, if its carbon can also become graphite with no barrier, which may be too easy, the precursor alone first goes on depositing at 200 °C in rev-vdW-DF2. Only bare C atoms and chains become graphite, so any other fragments can jam the face, and delay that by over 100 K.", "rev-vdW-DF2": 473.0, "r²SCAN+rVV10": 523.0, "optB88-vdW": 498.0}, {"member": "TiCpCl3", "note": "The precursor's carbon has no sink in the model's main runs, so any that stays shuts the face, and limits the growth by assumption. A lack of deposition by the precursor alone, or a window's upper end, is therefore no sign that it's stable. In the other limit, if its carbon can also become graphite with no barrier, which may be too easy, the precursor alone first goes on depositing at 350 °C in rev-vdW-DF2. Only bare C atoms and chains become graphite, so any other fragments can jam the face, and delay that by over 100 K.", "rev-vdW-DF2": 623.0, "r²SCAN+rVV10": 648.0, "optB88-vdW": 623.0, "RPBE": 773.0}], "agreement": {"margin": 25.0, "all methods but RPBE": {"on_each_member's_sign": {"agree": 5, "disagree": 0}, "on_each_pair's_order": {"agree": 5, "disagree": 3, "too_close_to_tell": 2}}, "all methods": {"on_each_member's_sign": {"agree": 5, "disagree": 0}, "on_each_pair's_order": {"agree": 5, "disagree": 3, "too_close_to_tell": 2}}, "r²SCAN+rVV10 against rev-vdW-DF2": {"on_each_member's_sign": {"agree": 5, "disagree": 0}, "on_each_pair's_order": {"agree": 8, "disagree": 0, "too_close_to_tell": 2}, "mean_difference": 60.0, "mean_absolute_difference_as_percent_of_the_mean_size": 9.8, "mean_absolute_difference_in_changes_between_members_as_percent_of_their_mean_size": 81.0}, "optB88-vdW against rev-vdW-DF2": {"on_each_member's_sign": {"agree": 5, "disagree": 0}, "on_each_pair's_order": {"agree": 5, "disagree": 2, "too_close_to_tell": 3}, "mean_difference": -30.0, "mean_absolute_difference_as_percent_of_the_mean_size": 6.5, "mean_absolute_difference_in_changes_between_members_as_percent_of_their_mean_size": 66.7}}}, {"quantity": "the width of the film's window of self-limited growth up to 400 °C, in K (25 for each temperature in it)", "methods_and_checks": ["Our own mean-field simulations of thermal ALD on one face of the film, every 25 °C from 50 to 650 °C, with rate constants from plane-wave DFT: rev-vdW-DF2's structures and vibrations, and each functional's single points. Doses are 10 Pa of the precursor for 2 s and 100 Pa of each co-reactant for 10 s. optB88-vdW is close kin to rev-vdW-DF2, and RPBE has no dispersion, which can give a molecule a false barrier to landing. The model has only the film's own surface and buries free carbon only where a quantity says so, so it can miss the decomposition that ends a real window. It assumes that by-products never return, so that an uphill cycle can run, that a dose of Si or B limits itself, and that just one layer of a compound film can react in a cycle, and mixes freely. It also assumes that H and a co-reactant's own species don't crowd the precursor's, though in DFT's layers they do. Many windows rest on that, so a note gives rev-vdW-DF2's value with shared crowding where it differs. Each cycle has its own list of steps, whose choice can change a carbon-bearing precursor's growth hundreds of times, and decide whether there is any. A full layer can jam, since a step's products need their whole size in it, which can give a false lack of growth. Growth can be very sensitive to those sizes: making one residue 7% smaller cut one cycle's a hundredfold, and giving fragments that differ only in H their own sizes, in place of one, moved some onsets by over 200 K, in several functionals alike. Growth counts as the film's where it's near its composition, the precursor doesn't go on depositing with its residues, and no one foreign solid stays favoured, with over one atom a nm² of its foreign elements on the face, through all the doses (in unlimited growth, the precursor's) of the last cycle, or of most of the last ones where they swing. One usually is after some dose, so a real film may be impure. Growth doesn't count as self-limited where a longer dose of the precursor, or of a co-reactant with Al or Zn, was found to raise the deposit steeply, to several layers. All four functionals put every checked deposition from a halide, a carbonyl or RuO4 too far uphill, by about half of its enthalpy's mean size, so a lack of growth, or etching, may be false even where they agree. This model missed our pass mark against published processes (70% of each outcome right, and temperatures within 50 K, better than guessing their median and 75% in order). So did an earlier version, whose cases guided its changes. It ran at its own doses, on flat faces, and is fitted to no case, but wasn't built blind to any. Growth counted, self-limited or not, at any temperature that the paper tried, unless one foreign solid stayed favoured. The figures are rev-vdW-DF2's. Its new cases are too few for a pass. Of 6 processes that grew the metal, it grew it in 3, but all of those are just old cases with one more dose. In 6 that grew an oxide or a nitride, it grew no metal, but nothing else either. For 7 precursors, its temperatures of decomposition were a mean 219 K from the published ones (42% of the absolute temperature; +162 K with its sign), or 120 K (23%; +40 K) if their carbon can become graphite, against 85 K for guessing their median. Many of the published ones are only upper bounds, and one is disputed. On the old cases, which are no test of the changes, it grew the metal in 19 of the 24 that did (RPBE in 4, and rev-vdW-DF2 in 2 if every adsorbate crowds every other), and wrongly in 3 of the 11 that didn't. It was off by 78 K (16%; +58 K) in 18 lowest reported temperatures of growth, against 47 K for guessing, and by 267 K (50%; +255 K) in 8 of decomposition, or 126 K (24%; +37 K) with graphite, against 86 K. Temperatures outside 50 to 650 °C count as those ends, and without graphite 9 of the 15 precursors didn't decompose below 650 °C. Most of the processes that grew the metal burn the ligands of Ru, Rh or Ir, and none confirms the model's growth from a chloride, or of a silicide or an aluminide. The model also missed our pass mark on published processes for Co, Cu, Ni, Pt, W and four nitrides, with no silicide or aluminide among them. They were listed beforehand, but the model was then changed after runs on closely related cycles, and a few weren't calculated. In rev-vdW-DF2 it grew the metal in 13 of 15 that did (7 if every adsorbate crowds every other, and 4 in RPBE), though two of those were only a Cu precursor's own decomposition. The count stayed at 13 until more of nitrogen's steps were added, which made it 14, but that came after these results had been seen, so the gain is no test. It grew the metal in just 2 of 12 more that had been set aside as poorer tests. It grew a conducting nitride in 2 of 10 that did, and only from 450 °C. Of 28 that gave an oxide, another nitride or nothing, it wrongly grew the conductor in 11 (4 with that crowding), and nothing in 14. With O₂ or O₃ as the only co-reactant, all 12 processes of Co, Cu, Ni and W really gave oxides, but it gave the metal in 7. It was off by a mean 122 K (23% of the absolute temperature; +89 K with its sign) in 11 lowest reported temperatures of growth, most of all on the nitrides, against 79 K for guessing their median. In 11 temperatures of decomposition, many only bounds and none on Cu or Ni, it was off by 264 K (51%; +264 K), or 135 K (26%; +84 K) with graphite, against 66 K. Those figures count as 650 °C the 2 that didn't grow below that, and the 7 that didn't decompose (1 with graphite)."], "members": [{"member": "Ti(C6H6)2", "note": "The precursor's carbon has no sink in the model's main runs, so any that stays shuts the face, and limits the growth by assumption. A lack of deposition by the precursor alone, or a window's upper end, is therefore no sign that it's stable. In the other limit, if its carbon can also become graphite with no barrier, which may be too easy, the precursor alone first goes on depositing at 425 °C in rev-vdW-DF2. Only bare C atoms and chains become graphite, so any other fragments can jam the face, and delay that by over 100 K.", "rev-vdW-DF2": 0.0, "r²SCAN+rVV10": 0.0, "optB88-vdW": 0.0, "RPBE": 0.0}, {"member": "Ti(CH3)2Cp2", "note": "Any metal from the precursor by itself grows at this compound face's rates, though it would soon cover the face, so such growth may be false. The precursor's carbon has no sink in the model's main runs, so any that stays shuts the face, and limits the growth by assumption. A lack of deposition by the precursor alone, or a window's upper end, is therefore no sign that it's stable. In the other limit, if its carbon can also become graphite with no barrier, which may be too easy, the precursor alone first goes on depositing at 325 °C in rev-vdW-DF2. Only bare C atoms and chains become graphite, so any other fragments can jam the face, and delay that by over 100 K.", "rev-vdW-DF2": 0.0, "r²SCAN+rVV10": 0.0, "optB88-vdW": 0.0, "RPBE": 0.0}, {"member": "Ti(N(CH3)2)3Cp", "note": "The precursor's carbon has no sink in the model's main runs, so any that stays shuts the face, and limits the growth by assumption. A lack of deposition by the precursor alone, or a window's upper end, is therefore no sign that it's stable. In the other limit, if its carbon can also become graphite with no barrier, which may be too easy, the precursor alone first goes on depositing at 400 °C in rev-vdW-DF2. Only bare C atoms and chains become graphite, so any other fragments can jam the face, and delay that by over 100 K.", "rev-vdW-DF2": 0.0, "r²SCAN+rVV10": 0.0, "optB88-vdW": 0.0, "RPBE": 0.0}, {"member": "Ti(N(CH3)2)4", "note": "Any metal from the precursor by itself grows at this compound face's rates, though it would soon cover the face, so such growth may be false. The precursor's carbon has no sink in the model's main runs, so any that stays shuts the face, and limits the growth by assumption. A lack of deposition by the precursor alone, or a window's upper end, is therefore no sign that it's stable. In the other limit, if its carbon can also become graphite with no barrier, which may be too easy, the precursor alone first goes on depositing at 200 °C in rev-vdW-DF2. Only bare C atoms and chains become graphite, so any other fragments can jam the face, and delay that by over 100 K.", "rev-vdW-DF2": 0.0, "r²SCAN+rVV10": 0.0, "optB88-vdW": 0.0, "RPBE": 0.0}, {"member": "TiBr4", "rev-vdW-DF2": 0.0, "r²SCAN+rVV10": 0.0, "optB88-vdW": 0.0, "RPBE": 0.0}, {"member": "TiCl4", "rev-vdW-DF2": 0.0, "r²SCAN+rVV10": 0.0, "optB88-vdW": 0.0, "RPBE": 0.0}, {"member": "TiCpCl3", "note": "The precursor's carbon has no sink in the model's main runs, so any that stays shuts the face, and limits the growth by assumption. A lack of deposition by the precursor alone, or a window's upper end, is therefore no sign that it's stable. In the other limit, if its carbon can also become graphite with no barrier, which may be too easy, the precursor alone first goes on depositing at 350 °C in rev-vdW-DF2. Only bare C atoms and chains become graphite, so any other fragments can jam the face, and delay that by over 100 K. ", "rev-vdW-DF2": 0.0, "r²SCAN+rVV10": 0.0, "optB88-vdW": 0.0, "RPBE": 0.0}, {"member": "TiI4", "rev-vdW-DF2": 0.0, "r²SCAN+rVV10": 0.0, "optB88-vdW": 0.0, "RPBE": 0.0}], "agreement": {"margin": 25.0, "all methods but RPBE": {"on_each_member's_sign": {"agree": 0, "disagree": 0, "too_close_to_tell": 8}, "on_each_pair's_order": {"agree": 0, "disagree": 0, "too_close_to_tell": 28}}, "all methods": {"on_each_member's_sign": {"agree": 0, "disagree": 0, "too_close_to_tell": 8}, "on_each_pair's_order": {"agree": 0, "disagree": 0, "too_close_to_tell": 28}}, "r²SCAN+rVV10 against rev-vdW-DF2": {"on_each_member's_sign": {"agree": 0, "disagree": 0, "too_close_to_tell": 8}, "on_each_pair's_order": {"agree": 0, "disagree": 0, "too_close_to_tell": 28}, "mean_difference": 0.0, "mean_absolute_difference_as_percent_of_the_mean_size": null, "mean_absolute_difference_in_changes_between_members_as_percent_of_their_mean_size": null}, "optB88-vdW against rev-vdW-DF2": {"on_each_member's_sign": {"agree": 0, "disagree": 0, "too_close_to_tell": 8}, "on_each_pair's_order": {"agree": 0, "disagree": 0, "too_close_to_tell": 28}, "mean_difference": 0.0, "mean_absolute_difference_as_percent_of_the_mean_size": null, "mean_absolute_difference_in_changes_between_members_as_percent_of_their_mean_size": null}, "RPBE against rev-vdW-DF2": {"on_each_member's_sign": {"agree": 0, "disagree": 0, "too_close_to_tell": 8}, "on_each_pair's_order": {"agree": 0, "disagree": 0, "too_close_to_tell": 28}, "mean_difference": 0.0, "mean_absolute_difference_as_percent_of_the_mean_size": null, "mean_absolute_difference_in_changes_between_members_as_percent_of_their_mean_size": null}}}]}